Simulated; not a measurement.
{"property": "local vibrational modes of a defect", "host": "wurtzite GaN", "formula": "GaN", "defect": "an interstitial N", "symbol": "N_i", "charge": "+1", "space_group_of_the_host": "P6_3mc", "series": ["Local modes of an interstitial atom in wurtzite GaN", "Local modes of N_i in wurtzite GaN, by charge", "Local modes of N_i(+1) across hosts"], "method": "Every value is calculated by DFT, and not measured, in the plane-wave PAW program VASP 6.6.1, and is in the meta-GGA r²SCAN unless it's under another method's name. The cell has 72 sites, on the lattice of r²SCAN in our DFT code, with one mean-value k-point, a cutoff of 500 eV and the PAW files Ga_d_GW and N_GW_new. Its charge has a uniform background, and its forces no correction for that. Each run began with a rough one in PBEsol, from neutral atoms, whose mismatch in charge can set off a BRMIX warning there. The form and spin that it starts from were the lowest at this charge in HSE06, in a search of many sites, shapes and spins in our DFT code, on an earlier build, in which this charge is stable for some Fermi levels. That leaves out states whose carrier spreads into the host's bands. Such a search misses a lower form in about 4% of cases. r²SCAN relaxed that start, and moved the light atom (N#1) by ±0.02 Å along three axes. The other force constants began as the perfect supercell's in r²SCAN, with guessed springs for new bonds. Those that a local mode needs were then calculated, by further moves along it, until at least 95% of it lay along calculated moves. That analysis is by our own code. To compare methods, the screened hybrid HSE06 and the GGAs PBEsol and RPBE were each set to relax the defect in that cell, and to move it there along the highest of those modes, up to three (only the highest of a degenerate set), allowing for a small change in their shape. All keep that one lattice. Each method's own would change its values. There is no dispersion term, spin–orbit coupling, temperature or zero-point expansion of the lattice.", "lab_check": "For modes of heavier atoms, r²SCAN passed a check against 45 measured lines in semiconductors, with none in an oxide. It found no mode for one. Its harmonic values of the rest were 2.0% off on average and 9% at worst, and its changes between defects in one host were 8% off, with the right sign in 269 of the 270 that were over 3%. HSE06 was about 2% off, and PBEsol and RPBE 3 to 4% too low. Over both H and heavier atoms, 45 isotope shifts were 4.6% off. Most of the measured lines were read in abstracts, reviews and tables, and no mode in a gap of the host's bands was among them.", "known_error": "In 95 defects in oxides, nitrides and other crystals with wide gaps, a cell of about twice this size changed local modes by 0.5% on average and 2.6% at most, but for one that relaxed otherwise. A 2×2×2 k-mesh changed those of about 120 defects by 0.2% on average and 3% at most. Harder PAW files at 950 eV changed 115 defects' modes by 0.5% on average and 7% at most. Moving every atom changed three defects' by at most 0.2%. A mode near a band's edge can count as local in one cell and not in another, and one can be missed if it's weakly localised, above all in a gap, or if it lies mostly on a displaced neighbour. Under 1,000 cm⁻¹ HSE06's values, which come from its forces, are now and then rough. ", "definitions": "A local mode here lies outside the perfect crystal's phonon bands (over 1% above their top, or in a gap and 2.5% clear of them), and has at least 30% of its kinetic energy on the light atoms and their neighbours. The defect's other atoms may have modes of their own, which are given apart, and only where they were calculated and lie over 2% above the bands. The point group is that of the atoms within about 3 Å of the defect, to 0.05 Å. Modes that it makes degenerate are given as one, at their mean, since the cell's shape and its k-points can split them, and can lower the point group too. Wavenumbers are harmonic unless they're called anharmonic, and are for each element's commonest isotope. Whether a mode shows in infrared absorption or Raman scattering isn't calculated. A light atom's force constants and own wavenumbers are with every other atom held, along its three principal axes, and aren't lines of a spectrum. Its quartiles are those of the wavenumbers among which its kinetic energy along that axis is shared once all atoms move. Inside the host's bands these are rough, since they rest mostly on the perfect crystal's force constants, and are no sharp lines. A small v is a vacancy.", "structure_in_r²SCAN": {"shape": "One N lies 0.64 Å from a 4-fold site of N, with 1 N at 1.27 Å and 2 Ga at 1.95 Å. Of the host's other atoms, these have drawn apart: Ga–N from 1.95 to 2.69 Å and Ga–N from 1.95 to 2.68 Å.", "point_group": "Cs", "atoms_Å": {"N#1": "0.000 0.000 0.000", "N#2": "0.901 -0.525 -0.717", "Ga#3": "0.411 1.858 0.421", "Ga#4": "-1.410 -1.276 0.424", "Ga#5": "0.534 -0.311 -2.627"}, "largest_force_left_eV/Å": 0.005}, "electrons_in_r²SCAN": {"net_spin_μB": 2, "moments_in_the_atoms'_spheres_μB": {"N#1": 0.61, "N#2": 0.6, "Ga#5": 0.05}, "least_gap_within_one_spin_at_the_k_point_eV": 2.18, "energies_of_other_net_spins_above_it_unrelaxed_eV": {"0 μB, with every electron paired (opposed spins weren't tried, and may lie lower)": 0.92, "4 μB": 3.58}}, "top_of_the_host's_phonon_bands_in_r²SCAN": "742 cm⁻¹, from the force constants of a perfect cell of 156 sites. Those lack the long-range field of the longest longitudinal optical waves, which may lie higher, or in a gap. Without that field a gap among the optical bands can also close, and a mode in it then isn't listed.", "local_modes": [{"r²SCAN_wavenumber_cm⁻¹": 1509, "degeneracy": 1, "lies": "103% above the host's phonon bands", "motion": "It mainly stretches N#2–N#1.", "shares_of_its_kinetic_energy": {"N#2": 0.51, "N#1": 0.49}, "moves_for_a_longest_of_1": {"N#1": "-0.70 0.41 0.55", "N#2": "0.71 -0.41 -0.57"}, "changes_of_bonds_with_those_moves": {"N#1–N#2": 1.98, "N#1–Ga#4": -0.36, "N#1–Ga#3": -0.36}, "direction_of_N#1's_move": "56° from the c axis", "isotopes_in_r²SCAN": [{"change": "¹⁵N in place of ¹⁴N at N#1", "wavenumber_cm⁻¹": 1485, "shift_cm⁻¹": -24.7}, {"change": "¹⁵N in place of ¹⁴N at N#2", "wavenumber_cm⁻¹": 1484, "shift_cm⁻¹": -25.7}], "by_method_cm⁻¹": {"r²SCAN": 1509, "HSE06": 1582, "PBEsol": 1494, "RPBE": 1485}, "methods'_range_as_%_of_their_mean": 6.4}, {"r²SCAN_wavenumber_cm⁻¹": 407, "degeneracy": 1, "lies": "in the gap between the host's phonon bands, from 342 to 538 cm⁻¹", "shares_of_its_kinetic_energy": {"N#1": 0.38, "N#2": 0.37, "Ga#5": 0.06, "Ga#3": 0.05, "Ga#4": 0.05}, "moves_for_a_longest_of_1": {"N#1": "0.70 -0.41 -0.58", "N#2": "0.68 -0.39 -0.60", "Ga#3": "-0.01 0.15 0.06", "Ga#4": "-0.14 -0.07 0.06", "Ga#5": "-0.02 0.01 0.18"}, "changes_of_bonds_with_those_moves": {"N#1–Ga#4": 0.52, "N#1–Ga#3": 0.53}, "direction_of_N#1's_move": "54° from the c axis", "isotopes_in_r²SCAN": [{"change": "¹⁵N in place of ¹⁴N at N#1", "wavenumber_cm⁻¹": 401, "shift_cm⁻¹": -5.4}, {"change": "¹⁵N in place of ¹⁴N at N#2", "wavenumber_cm⁻¹": 401, "shift_cm⁻¹": -5.2}], "by_method_cm⁻¹": {"r²SCAN": 407, "HSE06": 401, "PBEsol": 394, "RPBE": 394}, "methods'_range_as_%_of_their_mean": 3.1}], "light_atoms_in_r²SCAN": [{"atom": "N#1", "neighbours_Å": {"N#2": 1.265, "Ga#4": 1.948, "Ga#3": 1.949}, "principal_axes": [{"axis": "-0.71 0.41 0.57", "force_constant_eV/Å²": 61.4, "own_wavenumber_cm⁻¹": 1092, "quartiles_cm⁻¹": [410, 670, 1510]}, {"axis": "-0.50 -0.86 0.00", "force_constant_eV/Å²": 18.8, "own_wavenumber_cm⁻¹": 604, "quartiles_cm⁻¹": [590, 610, 660]}, {"axis": "-0.49 0.28 -0.82", "force_constant_eV/Å²": 3.81, "own_wavenumber_cm⁻¹": 272, "quartiles_cm⁻¹": [250, 260, 280]}]}], "bonds_by_method_Å": {"N#1–N#2": {"r²SCAN": 1.265, "HSE06": 1.256, "PBEsol": 1.268, "RPBE": 1.272}}, "host_crystal": {"primitive_cell_Å": ["3.1839 0.0000 0.0000", "-1.5920 2.7574 0.0000", "0.0000 0.0000 5.1846"], "supercell_matrices": {"72 sites": [[-2, 1, 1], [2, -1, 1], [3, 3, 1]]}}, "run_times": ["r²SCAN relaxation, force constants and local modes, in VASP, in the small cell (73 atoms): 2,476 s on 16 vCPUs (AMD EPYC).", "HSE06 relaxation and displacements, in VASP, in the small cell (73 atoms): 3,824 s on 32 vCPUs (Intel Xeon).", "PBEsol relaxation and displacements, in VASP, in the small cell (73 atoms): 924 s on 16 vCPUs (AMD EPYC).", "RPBE relaxation and displacements, in VASP, in the small cell (73 atoms): 619 s on 16 vCPUs (Intel Xeon).", "r²SCAN single point at another spin, in VASP, in the small cell, 2 runs (73 atoms): 195 to 618 s each on 16 vCPUs (AMD EPYC)."]}